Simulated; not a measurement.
{"formula": "BaZr2O5", "space_group": "C2/m", "property": "orbital make-up of the electronic states", "method": {"name": "r²SCAN, with Löwdin's projections of the states", "program": "our DFT code", "known_error": "In our tests on 61 crystals, our DFT code and VASP agreed within 0.05 eV on a centre and 1 point on a share nine times in ten, but another choice of orbitals often changes a share by 10 to 60% of itself, and typically moves a centre by 0.1 eV, or by 0.3 for an early metal's d and 0.7 for a metal's p."}, "notes": ["Our DFT code projects the states on free atoms' orbitals, made orthogonal by Löwdin's method, and our own script averages over energy, so counts and shares are approximate.", "A shell's centre is the mean energy of the middle 80% of its filled states, over all its element's atoms, and its marks are the means around their 10% and 90% points. Its count includes its share of the bonds, so a formally empty shell has one too.", "What a shell has below the lowest energy that is counted, as in the 2s bands of N, O and F, is left out, so its count can be short.", "Energies are from the valence-band top, and states are counted down to −12 eV, or −17 for Ba 5p. A shell may have gaps between its marks, so its centre is a mean and needn't be a level. Weight in a distant band can pull a mark far out, and the centre too.", "The shares of the highest filled and the lowest empty state are means over any states that are degenerate with them. Those within 0.3 eV can differ, since a flatter band nearby can outweigh that state.", "The rest of the states lies in shells that aren't named, such as most elements' outer s, or in no orbital, as between the atoms. Most metals' empty p shells aren't projected on, so their neighbours' counts and shares take in part of that weight.", "The empty d shell of Ba is projected on for the shares, and not for the counts.", "The d shell of Ba is wide enough to take in part of the neighbours' states, so its weight in the filled states can be too high.", "These states are calculated without spin–orbit coupling, which would split Ba 5p.", "The remaining notes are on the crystal's structure and ground state.", "The gap in r²SCAN is typically 20 to 30% too narrow, by our tests."], "structure": {"cell": {"a": 18.38, "b": 4.127, "c": 9.874, "beta": 102.17}, "sites": [["Ba", "2a", 0, 0, 0], ["Ba", "4i", 0.1494, 0, 0.5028], ["Zr", "4i", 0.2924, 0, 0.1292], ["Zr", "4i", 0.3421, 0, 0.8159], ["Zr", "4i", 0.4624, 0, 0.2915], ["O", "2d", 0, 0.5, 0.5], ["O", "4i", 0.0379, 0, 0.7231], ["O", "4i", 0.1765, 0, 0.1629], ["O", "4i", 0.2377, 0, 0.8991], ["O", "4i", 0.2983, 0, 0.6196], ["O", "4i", 0.35, 0, 0.3198], ["O", "4i", 0.3873, 0, 0.0617], ["O", "4i", 0.4497, 0, 0.8111]], "relaxed_in": "r²SCAN", "starting_structure": "a guess, made by putting other elements into another crystal's structure, and relaxing or resizing it with learned potentials"}, "values": {"filled_shells": {"Ba 5p": {"electrons_per_atom": 5.9, "centre_eV": -10.63, "lower_mark_eV": -10.8, "upper_mark_eV": -9.9}, "Zr 4d": {"electrons_per_atom": 1.8, "centre_eV": -3.09, "lower_mark_eV": -4.5, "upper_mark_eV": -1.5}, "O 2p": {"electrons_per_atom": 5.0, "centre_eV": -2.11, "lower_mark_eV": -4.0, "upper_mark_eV": -0.7}}, "shares_within_0.3_eV_of_the_valence_band_top_percent": {"O 2p": 96, "Zr 4d": 1, "Ba 5d": 1, "the rest": 2}, "shares_within_0.3_eV_of_the_conduction_band_bottom_percent": {"Zr 4d": 84, "O 2p": 13, "Ba 5d": 2, "the rest": 2}, "shares_of_the_highest_filled_state_percent": {"O 2p": 97, "Zr 4d": 2, "the rest": 1}, "shares_of_the_lowest_empty_state_percent": {"Zr 4d": 86, "O 2p": 11, "Ba 5d": 2, "the rest": 1}}, "ground_state": {"method": "r²SCAN", "program": "our DFT code", "energy_above_hull_meV_per_atom": 88, "magnetic_order": "none"}, "notes_on_the_results": {"notes": ["The highest energy at which Ba 5p holds most of the states is −10.34 eV, and the next band begins 5.30 eV above that."]}, "run_times": {"this_property": ["Our DFT code, r²SCAN single point with density of states, 2 runs (24 atoms, 108 k-points, 1,176-point k-mesh for the density of states): 91 s to 1.8 min each on 16 vCPUs (AMD EPYC).", "Of these, the runs added for the analysis of the shells (methods run: r²SCAN) used 24 vCPU-minutes.", "Of these, the runs added for the analysis of the band edges (methods run: r²SCAN) used 28 vCPU-minutes.", "A calculation may also rest on runs that weren't added for it."]}}